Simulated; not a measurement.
{"formula": "Li2ZnSiSe4", "space_group": "Pc", "property": "effective masses", "method": {"name": "r²SCAN without spin–orbit coupling or phonons, as the bare bands' conductivity masses, averaged over each edge's carriers at 300 K", "program": "The DFT code and BoltzTraP2 26.3.1", "known_error": "In our tests against HSE06 with spin–orbit coupling, r²SCAN's mean masses were 8% off for the electrons of 12 semiconductors and 13% off for the holes of nine, which were mostly too light."}, "notes": ["A carrier's mass is the harmonic mean over directions.", "The distance to the next band is the least at one k-point, among the states within 0.1 eV of the edge.", "Coordinates of k are in the reciprocal axes of the conventional cell.", "The remaining notes are on the crystal's structure and ground state.", "The gap in r²SCAN is typically 20 to 30% too narrow, by our tests."], "caution": "Some of these results are doubtful; see the notes after them.", "structure": {"cell": {"a": 6.529, "b": 6.807, "c": 10.469, "beta": 128.3}, "sites": [["Li", "2a", 0, 0.1537, 0], ["Li", "2a", 0.2503, 0.326, 0.7577], ["Zn", "2a", 0.7403, 0.3181, 0.2487], ["Si", "2a", 0.4948, 0.1793, 0.5019], ["Se", "2a", 0.1425, 0.1924, 0.4992], ["Se", "2a", 0.3846, 0.3209, 0.27], ["Se", "2a", 0.6137, 0.1377, 0.0071], ["Se", "2a", 0.8354, 0.3356, 0.7304]], "relaxed_in": "r²SCAN", "starting_structure": "a guess, made by putting other elements into a known structure and scaling its cell"}, "values": {"electron_mass_mₑ": 0.86, "electron_masses_by_direction_mₑ": {"normal to the ab plane": 0.58, "along a": 0.77, "along b": 2.2}, "electron_density_of_states_mass_mₑ": 2.6, "effective_density_of_conduction_states_at_300_K_per_cm3": 1.1e+20, "conduction_bottom_at": "near k = (0.39, 0, −0.39)", "distance_to_the_next_conduction_band_eV": 0.0, "hole_mass_mₑ": 1.2, "hole_masses_by_direction_mₑ": {"along b": 0.74, "at 13° from the normal to the ab plane": 1.4, "at 13° from a": 2.3}, "hole_density_of_states_mass_mₑ": 1.7, "effective_density_of_valence_states_at_300_K_per_cm3": 5.8e+19, "valence_top_at": "zone-boundary point k = (0, 0.5, 0)", "distance_to_the_next_valence_band_eV": 0.02}, "ground_state": {"method": "r²SCAN", "program": "dft", "energy_above_hull_meV_per_atom": 0, "magnetic_order": "none"}, "notes_on_the_results": {"notes": ["HSE06 puts the valence top at Γ, so the holes' masses may differ from these.", "With spin–orbit coupling the valence top is at Γ, so the holes' masses may differ from these."]}, "run_times": {"this_property": ["r²SCAN single point with band energies, 6 runs (16 atoms, 36 k-points): from 21 s (bands at 48 k-points) to 1.7 min (bands at 285 k-points) on 16 vCPUs, summing to 5.9 min.", "r²SCAN single point with band energies (16 atoms, 36 k-points, bands at 1 k-point): 9 s on 4 vCPUs (AMD EPYC).", "BoltzTraP2, band interpolation and Boltzmann transport (16 atoms, 7 bands, 821 irreducible k-points): 20 s on 4 vCPUs (AMD EPYC).", "Together these used 96 vCPU-minutes."]}}